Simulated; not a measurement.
{"material": "P-6m2 InSe(0001) on P-3m1 La₂O₃(0001)", "family": "junctions of semiconductors and insulators", "design": {"substrate": "La2O3", "film": "InSe P-6m2", "fit": 1}, "method": "One abrupt interface between two stoichiometric slabs in vacuum, at 0 K, with the film strained to the substrate. Indices are on the axes of each space group's standard setting. Each crystal was relaxed beforehand in r²SCAN+rVV10 in VASP. The learned potential PET-MAD ranked its faces and endings, and with D3 chose the arrangement, and but for magnetic metals and some other magnets set the film's thinning and inner displacements and each slab's far face, which DFT holds as they are. r²SCAN+rVV10 in our DFT code (PAW, 480 eV, dipole correction) relaxed up to 6 Å on each side of the interface, and the same atoms of each slab alone, for up to three pairs of endings. The values are those of the pair with the highest work of separation less the cost of its two cuts, which is the potential's less what the bare slabs gain in DFT. Band edges are those of the unstrained bulk crystals in HSE06, plus any spin–orbit shift from r²SCAN in VASP, lined up by the atoms' potentials in each slab's middle, and followed to the interface along any field there.", "check_against_measurements": {"summary": "The valence offsets were compared with published measurements on 103 pairs, whatever face was measured, and the conduction offsets on 40, many of them derived from measured gaps. They were 0.91 and 0.93 eV off (root mean square). Half of the valence offsets were within 0.38 eV, but 19 missed by over 1 eV, and the worst by 3.9 eV. Sorted afterwards, those with a face that is said to be made neutral by a partly filled plane, or with a warning of a field, did no better than predicting no change, and those with a gap of over 6 eV were about 1.2 eV off. The work and the dipole are unchecked. About a fifth of the library was added after this comparison: most of its magnets, ordered alloys and semimetals, every crystal of over 24 atoms, and those with Pr, Nd or a noble gas.", "properties": {"valence offset": {"bar": "missed, with a mean error in a change of 0.92 eV, against a bar of 0.35 and 1.76 for predicting no change", "least_change_taken_as_resolved": "0.95 eV"}, "conduction offset": {"bar": "missed, with a mean error in a change of 0.70 eV, against a bar of 0.35 and 1.42 for predicting no change", "least_change_taken_as_resolved": "0.95 eV"}}}, "warnings": ["Nothing tests how far the two crystals would react in time, or whether this interface could be grown. Other faces, endings or oxygen contents can give very different values."], "substrate": {"formula": "La2O3", "space_group": "P-3m1", "lattice_lengths_A": [3.924, 3.924, 6.077], "face": "(0001)", "cells_in_the_ending": 1, "outer_planes_before_relaxing": "O, La at 0.7 Å, O at 2.1 Å", "on_the_relaxed_bare_face": "each element's outermost atom lies at a depth of 0.0 Å for O and 0.6 Å for La", "hse06_gap_eV": 5.27, "r2scan_rvv10_gap_without_spin_orbit_coupling_eV": 4.18, "spin_orbit_coupling_included": true, "bare_ionisation_energy_eV": 6.37, "bare_electron_affinity_eV": 1.09}, "film": {"formula": "InSe", "space_group": "P-6m2", "lattice_lengths_A": [4.026, 4.026, 16.891], "face": "(0001)", "cells_in_the_ending": 1, "outer_planes_before_relaxing": "Se, In at 1.3 Å", "on_the_relaxed_bare_face": "each element's outermost atom lies at a depth of 0.0 Å for Se and 1.3 Å for In", "note": "The lattice lengths are the unstrained crystal's, and the bare levels the strained film's.", "hse06_gap_eV": 1.1, "r2scan_rvv10_gap_without_spin_orbit_coupling_eV": 0.79, "spin_orbit_coupling_included": true, "bare_ionisation_energy_eV": 5.62, "bare_electron_affinity_eV": 4.51}, "fit": "1 cell of InSe(0001) on 1 of La₂O₃(0001), with [11-20] along [11-20], in 13.3 Å² and 31 atoms; the film is strained by −2.5% and −2.5% in the plane and +1.9% along its normal", "values": {"valence_offset_eV": 0.58, "conduction_offset_eV": -3.59, "work_of_separation_J_per_m2": 0.41, "shortest_distance_across_A": 3.41, "interface_dipole_eV": -0.17, "alignment": "straddling (type I), with the lower conduction edge in InSe and the higher valence edge in InSe"}, "standard_errors": {}, "definitions": {"valence_offset_eV": "The film's valence edge less the substrate's.", "conduction_offset_eV": "The film's conduction edge less the substrate's.", "work_of_separation_J_per_m2": "The energy to part the interface into two relaxed slabs, with the film still strained.", "shortest_distance_across_A": "The shortest distance between an atom of the substrate and one of the film.", "interface_dipole_eV": "How far joining raises the film's levels against the substrate's, from where a common vacuum level puts them."}, "search": ["the learned potential PET-MAD, with D3's dispersion, relaxed 32 placings, and has a work of separation of 0.57 J/m² for this one", "La₂O₃ ends, before relaxing and in one cell of its face, in O, La at 0.7 Å, O at 2.1 Å", "InSe ends, before relaxing and in one cell of its face, in Se, In at 1.3 Å"], "other_endings": [], "bonding": "shortest distance across 3.41 Å (Se–La, the film's atom first); contacts within 1.17 times their covalent radii and 0.7 Å of both atoms' shortest: Se–La 7.5 per nm² at 3.41 Å", "structure": {"cell_A": [[3.924, 0.0, 0.0], [-1.962, 3.398, 0.0], [0.0, 0.0, 64.0]], "symbols": "O La O La O O La O La O O La O La O Se In In Se Se In In Se Se In In Se Se In In Se", "substrate_atoms": 15, "positions_from_the_learned_potential_A": [[-0.0, 2.26, 6.77], [1.96, 1.13, 7.4], [0.0, 0.01, 8.93], [-0.0, 2.26, 10.43], [1.96, 1.13, 11.1], [-0.0, 2.27, 12.87], [1.96, 1.13, 13.52], [0.0, 0.0, 15.02], [-0.0, 2.27, 16.51], [1.96, 1.13, 17.16], [0.0, 2.27, 18.91], [1.96, 1.13, 19.62], [0.0, 0.0, 21.05], [-0.0, 2.26, 22.61], [1.96, 1.13, 23.17], [1.98, 1.15, 57.23], [0.02, 0.02, 55.91], [0.02, 0.01, 53.12], [1.98, 1.14, 51.8], [0.02, 2.28, 48.63], [1.98, 1.14, 47.3], [1.98, 1.14, 44.52], [0.02, 2.28, 43.19], [1.98, 1.14, 40.02], [0.02, 0.01, 38.7], [0.02, 0.01, 35.91], [1.98, 1.14, 34.59], [0.02, 2.28, 31.42], [1.98, 1.14, 30.11], [1.98, 1.14, 27.32], [0.02, 2.28, 26.0]], "relaxed_positions_A": [[-0.0, 2.26, 6.77], [1.96, 1.13, 7.4], [0.0, 0.01, 8.93], [-0.0, 2.26, 10.43], [1.96, 1.13, 11.1], [0.0, 2.27, 12.87], [1.96, 1.13, 13.52], [0.0, 0.0, 15.02], [0.0, 2.27, 16.51], [1.96, 1.13, 17.16], [0.0, 2.27, 18.95], [1.96, 1.13, 19.61], [0.0, 0.0, 21.09], [0.0, 2.26, 22.59], [1.96, 1.13, 23.21], [1.98, 1.15, 57.22], [0.02, 0.02, 55.89], [0.01, 0.01, 53.11], [1.98, 1.14, 51.79], [0.01, 2.27, 48.61], [1.97, 1.14, 47.29], [1.97, 1.14, 44.51], [0.01, 2.28, 43.18], [1.97, 1.14, 40.01], [0.01, 0.01, 38.68], [0.01, 0.01, 35.9], [1.98, 1.14, 34.58], [0.01, 2.27, 31.41], [1.97, 1.14, 30.09], [1.97, 1.14, 27.3], [0.01, 2.27, 26.0]], "largest_force_eV_per_A": 0.012}, "run_times": ["structure search with the learned potential PET-MAD and D3 (31 atoms): 84 s on 16 vCPUs (AMD EPYC).", "r²SCAN+rVV10 potentials and edges of a bulk crystal in our DFT code, 2 runs (5 to 8 atoms): 6 to 7 s each on 16 vCPUs (AMD EPYC).", "HSE06 band edges of a bulk crystal in our DFT code, 2 runs (5 to 8 atoms): 7 to 10 s each on 16 vCPUs (AMD EPYC).", "r²SCAN+rVV10 relaxation of a slab in our DFT code, 3 runs (15 to 31 atoms): 17 to 116 s each on 16 vCPUs (AMD EPYC).", "r²SCAN+rVV10 single point of a slab in our DFT code, 3 runs (15 to 31 atoms): 8 to 51 s each on 16 vCPUs (AMD EPYC, Intel Xeon)."]}